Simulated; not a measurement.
{"formula": "Cs3PCl6", "space_group": "P2_1/c", "property": "Bader charges", "method": {"name": "r²SCAN+rVV10, with Bader's analysis of the density", "program": "our DFT code", "known_error": "In our tests on over 100 crystals, our DFT code's and VASP's mean charges of an element differed by 0.01 e in the median, and by about 0.3 e at most, in perchlorates, where our DFT code's match a calculation with all the electrons."}, "notes": ["A Bader charge is not an oxidation state: in a salt it's usually smaller, and in an alloy it also counts how the atoms share the space.", "Our own script averages the atoms' charges, and gives any maximum of the density on a bond between two like atoms of a non-metal or metalloid to those atoms.", "The remaining notes are on the crystal's structure and ground state.", "The gap of a halide in r²SCAN+rVV10 is typically 25 to 35% too narrow, by our tests."], "values": {"mean_charges_e": {"Cs": 0.87, "P": 1.22, "Cl": -0.64}, "mean_basin_volumes_Å3": {"Cs": 38.8, "P": 12.4, "Cl": 33.8}}, "structure": {"cell": {"a": 7.503, "b": 8.14, "c": 13.471, "beta": 123.97}, "sites": [["Cs", "2a", 0, 0, 0], ["Cs", "4e", 0.2773, 0.067, 0.7529], ["P", "2d", 0.5, 0, 0.5], ["Cl", "4e", 0.2188, 0.0197, 0.2888], ["Cl", "4e", 0.2586, 0.6537, 0.0315], ["Cl", "4e", 0.386, 0.2422, 0.0394]], "relaxed_in": "r²SCAN+rVV10", "starting_structure": "a guess, made by putting other elements into a known structure and scaling its cell"}, "ground_state": {"method": "r²SCAN+rVV10", "program": "our DFT code", "energy_above_hull_meV_per_atom": 88, "magnetic_order": "none"}, "notes_on_the_results": {"notes": ["The basins leave out 3% of the cell, where the density is under 0.001 electrons per bohr³."]}, "run_times": {"this_property": ["Our DFT code, r²SCAN+rVV10 single point with Bader charges (20 atoms, 60 k-points): 26 s on 16 vCPUs (Intel Xeon)."]}}